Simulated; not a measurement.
{"formula": "Ta2Ru3Ga", "space_group": "P4/mmm", "property": "orbital make-up of the electronic states", "method": {"name": "r²SCAN, with Löwdin's projections of the states", "program": "our DFT code", "known_error": "In our tests on 61 crystals, our DFT code and VASP agreed within 0.05 eV on a centre and 1 point on a share nine times in ten, but another choice of orbitals often changes a share by 10 to 60% of itself, and typically moves a centre by 0.1 eV, or by 0.3 for an early metal's d and 0.7 for a metal's p."}, "notes": ["Our DFT code projects the states on free atoms' orbitals, made orthogonal by Löwdin's method, and our own script averages over energy, so counts and shares are approximate.", "A shell's centre is the mean energy of the middle 80% of its filled states, over all its element's atoms, and its marks are the means around their 10% and 90% points. Its count includes its share of the bonds, so a formally empty shell has one too.", "Energies are from the Fermi level, and states are counted down to −12 eV, or −17 for Ta 5d, Ga 4s and Ga 4p. A shell may have gaps between its marks, so its centre is a mean and needn't be a level. Weight in a distant band can pull a mark far out, and the centre too.", "Densities of states are of both spins, and are converged to about 5%, except beside narrow peaks and in dips. Those at the Fermi level are averaged over about 0.1 eV, so beside a steep edge they take in its tail.", "The rest of the states lies in shells that aren't named, such as most elements' outer s, or in no orbital, as between the atoms. Most metals' empty p shells aren't projected on, so their neighbours' counts and shares take in part of that weight.", "These states are calculated without spin–orbit coupling, which would split Ta 5d.", "The remaining notes are on the crystal's structure and ground state.", "The magnetic orders were compared without spin–orbit coupling, which is strong on Ru, and can change which is lowest."], "caution": "The crystal's structure or ground state is in some doubt; see the notes after the results.", "structure": {"cell": {"a": 3.136, "c": 9.151}, "sites": [["Ta", "2g", 0, 0, 0.1737], ["Ru", "1c", 0.5, 0.5, 0], ["Ru", "2h", 0.5, 0.5, 0.3385], ["Ga", "1b", 0, 0, 0.5]], "relaxed_in": "r²SCAN", "starting_structure": "a guess, made by putting other elements into a known structure and scaling its cell"}, "values": {"filled_shells": {"Ta 5d": {"electrons_per_atom": 3.7, "centre_eV": -3.88, "lower_mark_eV": -5.9, "upper_mark_eV": -1.3}, "Ru 4d": {"electrons_per_atom": 7.3, "centre_eV": -3.49, "lower_mark_eV": -5.6, "upper_mark_eV": -1.7}, "Ga 4s": {"electrons_per_atom": 1.0, "centre_eV": -8.12, "lower_mark_eV": -10.1, "upper_mark_eV": -4.0}, "Ga 4p": {"electrons_per_atom": 2.2, "centre_eV": -4.46, "lower_mark_eV": -7.8, "upper_mark_eV": -1.7}}, "states_at_the_fermi_level_per_eV_per_atom": 0.6, "mean_states_per_eV_per_atom_in_ranges_from_the_fermi_level": {"−1.5 to 0 eV": 0.28, "−0.3 to 0 eV": 0.4, "0 to 0.3 eV": 0.89, "0 to 1.5 eV": 1.11}, "shares_at_the_fermi_level_percent": {"Ru 4d": 48, "Ta 5d": 45, "Ga 4s": 2, "Ga 4p": 1, "the rest": 4}, "states_at_the_fermi_level_per_eV_per_atom_of_its_element": {"Ta 5d": 0.81, "Ru 4d": 0.57, "Ga 4s": 0.058, "Ga 4p": 0.047}}, "ground_state": {"method": "r²SCAN", "program": "our DFT code", "energy_above_hull_meV_per_atom": 92, "magnetic_order": "antiferromagnetic", "kind_of_order_is_decided_in_this_method": false}, "notes_on_the_results": {"notes": ["Within 1.5 eV of the Fermi level the density of states, per eV and atom and averaged over about 0.1 eV, is highest (1.25) at +1.35 eV. Within 1.5 eV of the Fermi level it is lowest (0.14) at −0.75 eV.", "The remaining notes are on the crystal's structure and ground state.", "The magnetic order is undecided, since the lowest states are too close to rank with confidence. DFT often gives a metal weak moments that the real one lacks, so this one's may not be real."]}, "run_times": {"this_property": ["Our DFT code, r²SCAN single point with density of states (12 atoms, 363 k-points, 1,764-point k-mesh for the density of states, spin-polarised): 48 s on 16 vCPUs (AMD EPYC)."]}}